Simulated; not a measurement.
{"series": "Core-level shifts of the host's atoms around a guest on a site of Sr in tetragonal SrTiO₃", "what_changes": "the guest and the charge, and with them at times the shape or the kind of site", "about": "These values are gathered from the members' own records, and the series may have further members that aren't given here. A pair of members is compared in the methods that have both. The methods disagree on it if two put it in opposite orders, each by more than any stated margin, and it's otherwise too close to tell if one is within that margin. Signs are counted likewise. A percentage is null where the mean size is within the margin. Agreement between methods doesn't show that they're right.", "quantities": [{"quantity": "the O 1s shift of any O that is bonded to H, or else of the defect's own O, or else of the one whose bonds it changes most, or if our count of bonds finds none, of the one within 5.5 Å that has the largest initial-state shift, against its own site in the perfect crystal (or, if it's on none, the mean of the sites), in eV", "methods_and_checks": ["Each is a ΔSCF shift in VASP, with a whole core hole, on r²SCAN's structure in a cell of 130 sites, and is positive for a higher binding energy. A small v is a vacancy. This method missed its lab check: r²SCAN's shifts of hosts' atoms were a mean 56% off those measured for the same bonds at surfaces, at interfaces and in films, mostly too large at charged defects and too small at neutral ones, and its shifts of guests were 89% off. That of Si–H in silicon had the wrong sign, and no metal's line was checked."], "members": [{"member": "La_Sr(+1)", "note": "The O is on or near a site of its own, 2.6 Å from the nearest part of the defect, and has 2 Ti at 1.96 to 1.99 Å, 1 La at 2.58 Å and 3 Sr at 2.73 to 2.97 Å.", "r²SCAN": 0.04, "HSE06": 0.06, "PBEsol": 0.04}, {"member": "Na_Sr(-1)", "note": "The O is on or near a site of its own, 2.7 Å from the nearest part of the defect, and has 2 Ti at 1.92 to 1.95 Å, 1 Na at 2.71 Å and 3 Sr at 2.73 to 2.84 Å.", "r²SCAN": 0.03, "HSE06": 0.03, "PBEsol": 0.03}], "agreement": {"margin": 0.1, "all methods": {"on_each_member's_sign": {"agree": 0, "disagree": 0, "too_close_to_tell": 2}, "on_each_pair's_order": {"agree": 0, "disagree": 0, "too_close_to_tell": 1}}, "HSE06 against r²SCAN": {"on_each_member's_sign": {"agree": 0, "disagree": 0, "too_close_to_tell": 2}, "on_each_pair's_order": {"agree": 0, "disagree": 0, "too_close_to_tell": 1}, "mean_difference": 0.01, "mean_absolute_difference_as_percent_of_the_mean_size": null, "mean_absolute_difference_in_changes_between_members_as_percent_of_their_mean_size": null}, "PBEsol against r²SCAN": {"on_each_member's_sign": {"agree": 0, "disagree": 0, "too_close_to_tell": 2}, "on_each_pair's_order": {"agree": 0, "disagree": 0, "too_close_to_tell": 1}, "mean_difference": 0.0, "mean_absolute_difference_as_percent_of_the_mean_size": null, "mean_absolute_difference_in_changes_between_members_as_percent_of_their_mean_size": null}}}, {"quantity": "the Sr 3d shift of the defect's own Sr, or else of the one whose bonds it changes most, or if our count of bonds finds none, of the one within 5.5 Å that has the largest initial-state shift, against its own site in the perfect crystal (or, if it's on none, the mean of the sites), in eV", "methods_and_checks": ["Each is a ΔSCF shift in VASP, with a whole core hole, on r²SCAN's structure in a cell of 130 sites, and is positive for a higher binding energy. A small v is a vacancy. This method missed its lab check: r²SCAN's shifts of hosts' atoms were a mean 56% off those measured for the same bonds at surfaces, at interfaces and in films, mostly too large at charged defects and too small at neutral ones, and its shifts of guests were 89% off. That of Si–H in silicon had the wrong sign, and no metal's line was checked."], "members": [{"member": "La_Sr(+1)", "note": "The Sr is on or near a site of its own, 3.9 Å from the nearest part of the defect, and has 12 O at 2.64 to 2.90 Å. It was chosen for its initial-state shift.", "r²SCAN": -0.07, "HSE06": -0.07, "PBEsol": -0.07}, {"member": "Na_Sr(-1)", "note": "The Sr is on or near a site of its own, 3.9 Å from the nearest part of the defect, and has 12 O at 2.65 to 2.88 Å. It was chosen for its initial-state shift.", "r²SCAN": 0.05, "HSE06": 0.05, "PBEsol": 0.05}], "agreement": {"margin": 0.1, "all methods": {"on_each_member's_sign": {"agree": 0, "disagree": 0, "too_close_to_tell": 2}, "on_each_pair's_order": {"agree": 1, "disagree": 0}}, "HSE06 against r²SCAN": {"on_each_member's_sign": {"agree": 0, "disagree": 0, "too_close_to_tell": 2}, "on_each_pair's_order": {"agree": 1, "disagree": 0}, "mean_difference": 0.0, "mean_absolute_difference_as_percent_of_the_mean_size": null, "mean_absolute_difference_in_changes_between_members_as_percent_of_their_mean_size": 0.0}, "PBEsol against r²SCAN": {"on_each_member's_sign": {"agree": 0, "disagree": 0, "too_close_to_tell": 2}, "on_each_pair's_order": {"agree": 1, "disagree": 0}, "mean_difference": 0.0, "mean_absolute_difference_as_percent_of_the_mean_size": null, "mean_absolute_difference_in_changes_between_members_as_percent_of_their_mean_size": 0.0}}}]}